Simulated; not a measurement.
{"formula": "Cm2MoN4", "space_group": "Fddd", "property": "effective masses", "method": {"name": "r²SCAN without spin–orbit coupling or phonons, as the bare bands' conductivity masses, averaged over each edge's carriers at 300 K", "program": "The DFT code and BoltzTraP2 26.3.1", "known_error": "We have no test on magnets or on f bands, whose masses depend strongly on the functional."}, "notes": ["A carrier's mass is the harmonic mean over directions.", "The distance to the next band is the least at one k-point, among the states within 0.1 eV of the edge.", "The moments are held in their order, which a real crystal may have lost at 300 K. Another order, even of nearly the same energy, can halve or double a heavy mass.", "In reality an actinide's 5f bands are much changed by spin–orbit coupling and by correlation, which are left out, so the figures for any edge that is made of them are only a rough guide.", "Coordinates of k are in the reciprocal axes of the conventional cell.", "The remaining notes are on the crystal's structure and ground state.", "Nearly all the compounds of Cm from which the hull is built are copies of like elements' compounds, so a missing competing phase is likelier than usual.", "The gap in r²SCAN is typically 20 to 30% too narrow, by our tests.", "With spin–orbit coupling a gap in r²SCAN is usually too narrow, so it needn't be nearer the real one than the gap without.", "r²SCAN can choose the wrong magnetic order, or give one to a crystal that really has none."], "values": {"electron_mass_mₑ": 0.42, "electron_masses_by_direction_mₑ": {"along a": 0.28, "along b": 0.5, "along c": 0.61}, "electron_density_of_states_mass_mₑ": 0.43, "effective_density_of_conduction_states_at_300_K_per_cm3": 7e+18, "conduction_bottom_at": "Γ", "distance_to_the_next_conduction_band_of_its_spin_eV": 0.94, "hole_mass_mₑ": 1.8, "hole_masses_by_direction_mₑ": {"along c": 0.97, "along a": 1.9, "along b": 9.3}, "hole_density_of_states_mass_mₑ": 3.5, "effective_density_of_valence_states_at_300_K_per_cm3": 1.6e+20, "valence_top_at": "near k = (0, 0.66, 0)", "distance_to_the_next_valence_band_of_its_spin_eV": 0.0}, "structure": {"origin_choice": 2, "cell": {"a": 6.59, "b": 10.435, "c": 12.7}, "sites": [["Cm", "16f", 0.125, 0.4345, 0.125], ["Mo", "8a", 0.125, 0.125, 0.125], ["N", "32h", 0.0355, 0.2592, 0.4487]], "relaxed_in": "r²SCAN", "starting_structure": "a guess, made by putting other elements into another crystal's structure, with its cell estimated from like compounds, by learned potentials and a fit to DFT's volumes"}, "ground_state": {"method": "r²SCAN", "program": "dft", "energy_above_hull_meV_per_atom": 0, "magnetic_order": "antiferromagnetic"}, "run_times": {"this_property": ["r²SCAN single point with band energies, 7 runs (14 atoms, 192 k-points, spin-polarised): from 23 s (bands at 51 k-points) to 3.0 min (bands at 320 k-points) on 16 vCPUs, summing to 12 min.", "BoltzTraP2, band interpolation and Boltzmann transport (14 atoms, 10 bands, 690 irreducible k-points): 22 s on 4 vCPUs (Intel Xeon).", "Together these used 3.1 vCPU-hours."]}}